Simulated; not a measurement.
{"property": "how strain changes a point defect's energies", "host": "wurtzite GaN", "formula": "GaN", "defect": "Ca on a site of Ga paired with Mn on a site of Ga", "symbol": "Ca_Ga–Mn_Ga", "method": "Plane-wave PAW DFT, in a supercell of 300 sites with one k-point at Γ, Gaussian smearing of 0.01 eV and no symmetry, at 0 K and without vibrations, dispersion or spin–orbit coupling. Each charge starts from its own lowest site, structure and spin, which a search of many sites, rebonded shapes and random moves had found in r²SCAN and HSE06, without strain and with an older build. HSE06 relaxed the atoms to 0.005 eV/Å without strain, and to 0.01 at each strain of the series. DD-r²SCAN and r²SCAN each moved the atoms again, without strain. Each method has its own lattice and elastic constants, and its cutoff's middle is 510 eV in HSE06, 570 eV in DD-r²SCAN and 570 eV in r²SCAN. DD-r²SCAN is a dielectric-dependent global hybrid on r²SCAN, whose 18.4% of exact exchange is the inverse of r²SCAN's optical permittivity. G₀W₀ gives only the slope of the host's gap, on r²SCAN's orbitals and lattice and among 6×6×2 k-points, and warned that its gap or screening isn't converged. Each relaxed cell was searched for lower electronic states, with an open shell's net spin held. A strained one starts from the unstrained structure and magnetic order, so another form may come lower under strain. Dipoles come from the stress less the perfect supercell's, averaged over the defect's own symmetry. Charged formation energies have Kumagai and Oba's correction, with r²SCAN's static permittivity and its slope in the strain. Their dipoles take the band edge's own slope, in place of the program's estimated offset.", "known_error": "Against measurements, and as a share of their mean size, HSE06 missed the volumes of 12 dopants in Si, Ge, GaAs and diamond by 20% on average, the pressure shifts of 16 levels in Si, Ge, GaAs and InP by 19%, and the traceless dipoles of 6 defects in Si and diamond by 26%, with every clear sign right. Most of those levels' shifts are largely the band's own. No other host was checked, and so no oxide or nitride.", "definitions": "Strain and stress are positive in tension. The conventional cell's a lies along x and its b in the plane of x and y, and tensors are listed as xx, yy, zz, yz, xz and xy. The elastic dipole is minus the formation energy's slope in the strain, with the atoms' chemical potentials fixed. The relaxation volume is that energy's slope in the pressure, where 1 Å³ is 6.24 meV/GPa. It's the crystal's change of volume at a fixed number of sites. An atom's listed neighbours are only its nearest, and may leave out bonds that are over about a tenth longer. A charged defect's values depend on where its electrons go, and have the Fermi level tied to the valence band's top unless they name the conduction band. Where a strain splits either edge, dipoles and slopes take its mean, while the series takes the highest valence state and the lowest conduction one. Under biaxial strain the crystal is a film on the named plane with a free face, and under uniaxial stress a bar along the named direction with free sides, both by linear elasticity. Slopes are for the printed orientation under each equivalent plane or direction. The series takes at each sign the one that lowers the energy most, as if the defect could turn. Each charge is oriented and turned by itself, so the difference of two charges' printed slopes needn't be a level's. The values hold only for the printed form and its copies under the host's symmetry. Any form on an unlike site or along an unlike bond (basal instead of along c, or the reverse) wasn't strained, though it can lie close in energy and have slopes of the other sign.", "notes": ["By the search it can also take the charge -2, at which it wasn't strained."], "host_crystal": {"space_group": "P6_3mc", "a_b_c_Å": {"HSE06": [3.185, 3.185, 5.178], "DD-r²SCAN": [3.171, 3.171, 5.157], "r²SCAN": [3.184, 3.184, 5.184]}, "volume_per_atom_Å3": {"HSE06": 11.37, "DD-r²SCAN": 11.23, "r²SCAN": 11.38}, "bulk_modulus_GPa": {"HSE06": 199, "DD-r²SCAN": 209, "r²SCAN": 196}, "elastic_constants_in_HSE06_GPa": {"C11": 368, "C12": 134, "C13": 96, "C33": 402, "C44": 101, "C66": 117}, "band_gap_eV": {"HSE06": 3.22, "DD-r²SCAN": 3.81, "r²SCAN": 2.37}, "gap_under_pressure_meV_per_GPa": {"HSE06": 38.6, "DD-r²SCAN": 37.6, "r²SCAN": 35.7, "G₀W₀": 46.2}, "dipole_to_add_per_unit_charge_for_the_conduction_band_in_HSE06_eV": [5.9, 5.9, 11.2, 0.0, 0.0, 0.0]}, "states": [{"charge": 1, "net_spin_μB": 2, "structure_in_HSE06": {"point_group_within_0.04_Å": "m", "in_words": "One Ca has 4 N at 2.20 to 2.29 Å, 1 Mn at 3.18 Å and 2 Ga at 3.19 Å, and lies on a site of Ga, which in the perfect crystal has 4 neighbours at a mean 1.95 Å. One Mn has 4 N at 1.72 to 1.83 Å, and lies on a site of Ga, which in the perfect crystal has 4 neighbours at a mean 1.95 Å. The host's other largest moves are N by 0.45 Å. The largest moments, in μB, are 2.02 on Mn.", "nearest_atoms_Å": ["Ca 0.00 -0.92 1.29", "Mn 0.00 0.92 -1.29", "N 0.00 1.19 0.40", "N 1.51 1.76 -1.88", "N -1.51 1.76 -1.88", "N 0.00 -0.84 -1.78", "N 1.80 -2.02 0.64", "N -1.80 -2.02 0.64", "N 0.00 -0.98 3.52", "Ga 1.68 -1.93 -1.23", "Ga -1.68 -1.93 -1.23"]}, "Bader_charges_and_volumes_in_HSE06": "Ca +1.47 e and 11.6 Å³; Mn +1.68 e and 8.2 Å³; the perfect host's Ga +1.69 e and 9.1 Å³; the perfect host's N -1.69 e and 13.7 Å³", "elastic_dipole_eV": {"HSE06": [12.4, 14.1, 7.6, -1.9, 0.0, 0.0], "DD-r²SCAN": [13.3, 15.1, 8.2, -2.0, 0.0, 0.0], "r²SCAN": [12.7, 14.6, 7.6, -1.8, 0.0, 0.0]}, "relaxation_volume_Å3": {"HSE06": 9.2, "DD-r²SCAN": 9.3, "r²SCAN": 9.5}, "relaxation_volume_with_the_Fermi_level_at_the_conduction_band_Å3": {"HSE06": 15.3, "DD-r²SCAN": 15.4, "r²SCAN": 15.2}, "slopes_of_the_formation_energy": {"meV_per_%_of_biaxial_strain": {"(0 0 1)": {"HSE06": -229, "DD-r²SCAN": -244, "r²SCAN": -237}}, "meV_per_%_of_strain_under_uniaxial_stress": {"[1 0 0]": {"HSE06": -67, "DD-r²SCAN": -70, "r²SCAN": -68}, "[1 1 0], [0 1 0]": {"HSE06": -83, "DD-r²SCAN": -88, "r²SCAN": -86}}}}, {"charge": 0, "net_spin_μB": 3, "structure_in_HSE06": {"point_group_within_0.04_Å": "m", "in_words": "One Ca has 4 N at 2.21 to 2.29 Å, 1 Mn at 3.17 Å and 2 Ga at 3.18 Å, and lies on a site of Ga, which in the perfect crystal has 4 neighbours at a mean 1.95 Å. One Mn has 4 N at 1.77 to 1.93 Å, and lies on a site of Ga, which in the perfect crystal has 4 neighbours at a mean 1.95 Å. The host's other largest moves are N by 0.45 Å. The largest moments, in μB, are 2.88 on Mn.", "nearest_atoms_Å": ["Ca -0.80 0.46 1.29", "Mn 0.80 -0.46 -1.29", "N 1.04 -0.60 0.45", "N -0.79 0.45 -1.79", "N 2.35 0.54 -1.86", "N 0.71 -2.30 -1.86", "N -0.85 2.57 0.65", "N -2.65 -0.55 0.65", "N -0.85 0.49 3.53", "Ga -0.83 2.40 -1.23", "Ga -2.50 -0.48 -1.23"]}, "Bader_charges_and_volumes_in_HSE06": "Ca +1.46 e and 11.6 Å³; Mn +1.64 e and 8.8 Å³", "elastic_dipole_eV": {"HSE06": [13.6, 15.8, 7.3, 0.6, -1.0, 1.9], "DD-r²SCAN": [14.6, 16.8, 7.8, 0.6, -1.0, 1.9], "r²SCAN": [13.5, 15.6, 7.0, 0.5, -0.9, 1.8]}, "relaxation_volume_Å3": {"HSE06": 9.8, "DD-r²SCAN": 10.0, "r²SCAN": 9.8}, "slopes_of_the_formation_energy": {"meV_per_%_of_biaxial_strain": {"(0 0 1)": {"HSE06": -259, "DD-r²SCAN": -276, "r²SCAN": -258}}, "meV_per_%_of_strain_under_uniaxial_stress": {"[1 0 0], [0 1 0]": {"HSE06": -74, "DD-r²SCAN": -78, "r²SCAN": -73}, "[1 1 0]": {"HSE06": -116, "DD-r²SCAN": -123, "r²SCAN": -114}}}}, {"charge": -1, "net_spin_μB": 4, "structure_in_HSE06": {"point_group_within_0.04_Å": "m", "in_words": "One Ca has 4 N at 2.21 to 2.26 Å, 1 Mn at 3.15 Å and 2 Ga at 3.17 Å, and lies on a site of Ga, which in the perfect crystal has 4 neighbours at a mean 1.95 Å. One Mn has 4 N at 1.86 to 2.04 Å, and lies on a site of Ga, which in the perfect crystal has 4 neighbours at a mean 1.95 Å. The host's other largest moves are N by 0.41 Å. The largest moments, in μB, are 3.64 on Mn.", "nearest_atoms_Å": ["Ca -0.80 0.46 1.27", "Mn 0.80 -0.46 -1.27", "N 1.06 -0.61 0.56", "N 2.39 0.56 -1.86", "N 0.71 -2.35 -1.86", "N -0.90 0.52 -1.85", "N -0.85 2.58 0.64", "N -2.66 -0.55 0.64", "N -0.85 0.49 3.52", "Ga -0.86 2.38 -1.25", "Ga -2.49 -0.45 -1.25"]}, "Bader_charges_and_volumes_in_HSE06": "Ca +1.46 e and 11.5 Å³; Mn +1.54 e and 9.7 Å³", "elastic_dipole_eV": {"HSE06": [16.6, 17.4, 11.7, -0.7, 1.2, 0.6], "DD-r²SCAN": [17.8, 18.5, 12.3, -0.7, 1.1, 0.6], "r²SCAN": [15.5, 16.4, 11.8, -0.8, 1.3, 0.8]}, "relaxation_volume_Å3": {"HSE06": 12.3, "DD-r²SCAN": 12.4, "r²SCAN": 11.9}, "relaxation_volume_with_the_Fermi_level_at_the_conduction_band_Å3": {"HSE06": 6.1, "DD-r²SCAN": 6.4, "r²SCAN": 6.2}, "slopes_of_the_formation_energy": {"meV_per_%_of_biaxial_strain": {"(0 0 1)": {"HSE06": -284, "DD-r²SCAN": -303, "r²SCAN": -264}}, "meV_per_%_of_strain_under_uniaxial_stress": {"[1 0 0], [0 1 0]": {"HSE06": -91, "DD-r²SCAN": -97, "r²SCAN": -83}, "[1 1 0]": {"HSE06": -106, "DD-r²SCAN": -111, "r²SCAN": -101}}}}], "levels": [{"transition": "(+1/0)", "above_the_valence_band_eV": {"HSE06": 0.88, "DD-r²SCAN": 1.04, "r²SCAN": 0.82}, "growth_of_its_distance_from_the_valence_band_meV_per_GPa": {"HSE06": 4, "DD-r²SCAN": 4, "r²SCAN": 2}, "growth_of_its_distance_from_the_conduction_band_meV_per_GPa": {"HSE06": 34, "DD-r²SCAN": 33, "r²SCAN": 34}}, {"transition": "(0/-1)", "above_the_valence_band_eV": {"HSE06": 1.39, "DD-r²SCAN": 1.57, "r²SCAN": 1.3}, "growth_of_its_distance_from_the_valence_band_meV_per_GPa": {"HSE06": 15, "DD-r²SCAN": 15, "r²SCAN": 13}, "growth_of_its_distance_from_the_conduction_band_meV_per_GPa": {"HSE06": 24, "DD-r²SCAN": 23, "r²SCAN": 23}}], "agreement_of_the_methods": "Each of the defect's volumes and slopes has 3 methods. Of the 18 that aren't close to zero, they agree on every sign, and their range is a median 6% of the largest size. They agree on the order of the charges' volumes.", "series_in_HSE06": {"hydrostatic_pressure": {"volume_change_%": [-1.5, 0.0, 1.5], "pressure_GPa": [3.09, 0.0, -2.88], "band_gap_eV": [3.341, 3.225, 3.11], "charge_+1": {"change_in_formation_energy_meV": [171, 0, -170], "the_same_at_the_conduction_band_meV": [287, 0, -285], "mean_distance_from_Ca_to_its_4_nearest_N_Å": [2.22, 2.232, 2.244], "mean_distance_from_Mn_to_its_4_nearest_N_Å": [1.791, 1.798, 1.805]}, "charge_0": {"change_in_formation_energy_meV": [184, 0, -182], "mean_distance_from_Ca_to_its_4_nearest_N_Å": [2.222, 2.234, 2.246], "mean_distance_from_Mn_to_its_4_nearest_N_Å": [1.871, 1.88, 1.889]}, "charge_-1": {"change_in_formation_energy_meV": [230, 0, -227], "mean_distance_from_Ca_to_its_4_nearest_N_Å": [2.223, 2.234, 2.246], "mean_distance_from_Mn_to_its_4_nearest_N_Å": [1.954, 1.965, 1.976]}, "(+1/0)_above_the_valence_band_eV": [0.894, 0.88, 0.868], "(0/-1)_above_the_valence_band_eV": [1.432, 1.386, 1.341]}, "biaxial_strain_on_(0 0 1)": {"strain_%": [-2.0, -1.0, 0.0, 1.0, 2.0], "stress_GPa": [-9.77, -4.71, 0.0, 4.37, 8.4], "volume_change_per_unit_strain": 1.52, "band_gap_eV": [3.321, 3.282, 3.225, 3.094, 2.944], "rise_of_the_valence_top_beyond_its_mean_slope_meV": [15, 4, 0, 62, 137], "charge_+1": {"change_in_formation_energy_meV": [431, 223, 0, -176, -357], "the_same_at_the_conduction_band_meV": [527, 280, 0, -307, -638], "mean_distance_from_Ca_to_its_4_nearest_N_Å": [2.206, 2.219, 2.232, 2.246, 2.261], "mean_distance_from_Mn_to_its_4_nearest_N_Å": [1.781, 1.789, 1.798, 1.806, 1.815]}, "charge_0": {"change_in_formation_energy_meV": [488, 252, 0, -265, -540], "mean_distance_from_Ca_to_its_4_nearest_N_Å": [2.208, 2.22, 2.234, 2.248, 2.263], "mean_distance_from_Mn_to_its_4_nearest_N_Å": [1.858, 1.869, 1.88, 1.891, 1.903]}, "charge_-1": {"change_in_formation_energy_meV": [490, 265, 0, -358, -746], "mean_distance_from_Ca_to_its_4_nearest_N_Å": [2.206, 2.22, 2.234, 2.249, 2.264], "mean_distance_from_Mn_to_its_4_nearest_N_Å": [1.939, 1.951, 1.965, 1.98, 1.995]}, "(+1/0)_above_the_valence_band_eV": [0.937, 0.91, 0.88, 0.792, 0.697], "(0/-1)_above_the_valence_band_eV": [1.388, 1.399, 1.386, 1.293, 1.18]}, "uniaxial_stress_along_[1 0 0]_unless_another_is_named": {"strain_%": [-1.0, 0.0, 1.0], "stress_GPa": [-3.15, 0.0, 3.02], "volume_change_per_unit_strain": 0.52, "band_gap_eV": [3.206, 3.225, 3.166], "rise_of_the_valence_top_beyond_its_mean_slope_meV": [39, 0, 36], "charge_+1": {"direction": ["[1 0 0]", null, "[1 1 0]"], "change_in_formation_energy_meV": [100, 0, -52], "the_same_at_the_conduction_band_meV": [81, 0, -111], "mean_distance_from_Ca_to_its_4_nearest_N_Å": [2.228, 2.232, 2.237], "mean_distance_from_Mn_to_its_4_nearest_N_Å": [1.795, 1.798, 1.8]}, "charge_0": {"direction": ["[1 0 0]", null, "[1 1 0]"], "change_in_formation_energy_meV": [62, 0, -121], "mean_distance_from_Ca_to_its_4_nearest_N_Å": [2.229, 2.234, 2.239], "mean_distance_from_Mn_to_its_4_nearest_N_Å": [1.876, 1.88, 1.883]}, "charge_-1": {"direction": ["[1 0 0]", null, "[1 1 0]"], "change_in_formation_energy_meV": [46, 0, -146], "mean_distance_from_Ca_to_its_4_nearest_N_Å": [2.229, 2.234, 2.239], "mean_distance_from_Mn_to_its_4_nearest_N_Å": [1.96, 1.965, 1.97]}, "(+1/0)_above_the_valence_band_eV": [0.842, 0.88, 0.811], "(0/-1)_above_the_valence_band_eV": [1.371, 1.386, 1.361]}}, "run_times": ["HSE06 relaxation and search for lower states of the perfect supercell, in the DFT code (300 atoms): 44 s on one H100.", "HSE06 relaxation and search for lower states, in the DFT code, 3 runs (300 atoms): 58 to 62 s each on one H100.", "HSE06 relaxations and searches for lower states under strain of the perfect supercell, in the DFT code, 4 runs (300 atoms): 83 to 145 s each on one H200.", "HSE06 relaxations and searches for lower states under strain, in the DFT code, 3 runs (300 atoms): 410 to 424 s each on one H100.", "DD-r²SCAN relaxation and search for lower states of the perfect supercell, in the DFT code (300 atoms): 58 s on one H200.", "DD-r²SCAN relaxation and search for lower states, in the DFT code, 3 runs (300 atoms): 73 to 91 s each on one H100.", "r²SCAN relaxation and search for lower states of the perfect supercell, in the DFT code (300 atoms): 103 s on 32 vCPUs (AMD EPYC).", "r²SCAN relaxation and search for lower states, in the DFT code, 3 runs (300 atoms): 258 to 280 s each on 32 vCPUs (AMD EPYC 9755)."]}